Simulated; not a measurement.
{"property": "segregation of a dopant, solute or vacancy to a planar fault", "host": "InN", "host_structure": "wurtzite", "fault": "inversion domain boundary of the type IDB* on (1 0 -1 0)", "guest": "Sn on a site of N, at a charge of −1", "series": ["Guests on sites of N at the inversion domain boundary of the type IDB* on (1 0 -1 0) in wurtzite InN"], "definition": "A segregation energy is that of the cell with the guest at a site, less that with it at the reference, 8.2 Å from the fault's middle. A negative one means that the fault binds the guest. The two elements change places across the boundary, and one side is shifted by c/2, so that as built no like atoms bond. The cell has a uniform background of opposite charge, and no free carriers. The record is for this charge alone, which needn't be the stable one.", "method": "r²SCAN, with plane waves and PAW, in a fixed periodic cell of 288 sites, in which the faults lie 18 Å apart and the guest 10.6 Å from its images. The learned potential PET-MAD, which knows no charge, relaxed 24 starts, with the guest or its neighbours pushed off each site. r²SCAN relaxed every atom, from each ideal site and from a form off it, shaken and without symmetry. The plane waves faded out smoothly about a cutoff of 510 eV, with Gaussian smearing of 0.01 eV, and energies are taken to zero width. The k-mesh was 2×2×1, shifted off Γ. The DFT code's search for lower electronic states ran on each final structure, and included magnetic ones. HSE06 and PBEsol repeated the main sites as single points on r²SCAN's structures, at 480 and 480 eV. The structures were scaled by 0.998 for PBEsol, which brings the pure host to that functional's own volume. There is no spin–orbit coupling, and no vibration or temperature. Neighbours are listed out to 2.64 Å, or to 1.22 times the nearest one's distance if that is more.", "known_errors": "No segregation energy has been checked against a measurement. Wider or longer cells moved ten guests' energies by 0.003 eV (3%) on average, and at most by 0.019. A search with about three times the starts, and harder shakes, changed one of 32 cases drawn at random by over 0.01 eV: an interstitial H, by 0.08. None of those guests had a lone pair.", "segregation_energy_on_the_site_nearest_the_fault's_middle_eV": {"r2SCAN": 0.129, "HSE06": 0.192, "PBEsol": 0.092}, "agreement": "The methods agree on the sign. They span 0.1, or 73% of their mean size.", "lowest_site_near_the_fault": {"height_ang": -2.08, "segregation_energy_eV": {"r2SCAN": -0.008, "HSE06": 0.01, "PBEsol": 0.016}}, "sites": [{"height_ang": -1.08, "segregation_energy_eV": {"r2SCAN": 0.129, "HSE06": 0.192, "PBEsol": 0.092}, "r2SCAN": {"without_the_guest": {"neighbours_ang": "2 In at 2.141, 1 In at 2.161, 1 In at 2.207", "bader_charge_e": -1.56}, "neighbours_ang": "3 In at 2.577, 1 In at 2.733, 1 In at 3.005", "move_off_the_site_ang": 0.48, "bader_charge_e": -0.63, "gap_on_a_mesh_that_misses_the_band_edges_eV": 0.18}}, {"height_ang": -2.08, "segregation_energy_eV": {"r2SCAN": -0.008, "HSE06": 0.01, "PBEsol": 0.016}, "r2SCAN": {"without_the_guest": {"neighbours_ang": "2 In at 2.145, 2 In at 2.166", "bader_charge_e": -1.55}, "neighbours_ang": "2 In at 2.574, 1 In at 2.596, 1 In at 2.605", "move_off_the_site_ang": 0.19, "bader_charge_e": -0.53, "gap_on_a_mesh_that_misses_the_band_edges_eV": 0.26}}, {"height_ang": -4.13, "segregation_energy_eV": {"r2SCAN": 0.01}, "r2SCAN": {"without_the_guest": {"neighbours_ang": "2 In at 2.160, 2 In at 2.167", "bader_charge_e": -1.55}, "neighbours_ang": "2 In at 2.589, 1 In at 2.595, 1 In at 2.600", "move_off_the_site_ang": 0.12, "bader_charge_e": -0.57, "gap_on_a_mesh_that_misses_the_band_edges_eV": 0.22}}, {"height_ang": -5.15, "segregation_energy_eV": {"r2SCAN": -0.008, "HSE06": -0.008, "PBEsol": -0.007}, "r2SCAN": {"without_the_guest": {"neighbours_ang": "3 In at 2.160, 1 In at 2.171", "bader_charge_e": -1.55}, "neighbours_ang": "3 In at 2.587, 1 In at 2.598", "move_off_the_site_ang": 0.14, "bader_charge_e": -0.56, "gap_on_a_mesh_that_misses_the_band_edges_eV": 0.24}}, {"height_ang": -7.2, "segregation_energy_eV": {"r2SCAN": 0.004}, "r2SCAN": {"without_the_guest": {"neighbours_ang": "3 In at 2.162, 1 In at 2.170", "bader_charge_e": -1.55}, "neighbours_ang": "3 In at 2.587, 1 In at 2.599", "move_off_the_site_ang": 0.12, "bader_charge_e": -0.57, "gap_on_a_mesh_that_misses_the_band_edges_eV": 0.23}}, {"height_ang": -8.22, "role": "the reference", "stands_at_eV": 0.0, "r2SCAN": {"without_the_guest": {"neighbours_ang": "3 In at 2.161, 1 In at 2.171", "bader_charge_e": -1.55}, "neighbours_ang": "3 In at 2.587, 1 In at 2.598", "move_off_the_site_ang": 0.13, "bader_charge_e": -0.57, "gap_on_a_mesh_that_misses_the_band_edges_eV": 0.23}}], "clean_fault_r2SCAN": {"energy_mJ_per_m2": 209, "expansion_along_the_normal_ang": 0.058, "volume_for_each_site_ang3": 15.64}, "perfect_crystal_r2SCAN": {"space_group": "P6_3mc (186)", "unstrained_cell_to_which_the_indices_refer": {"a_ang": 3.548, "b_ang": 3.548, "c_ang": 5.722, "alpha": 90.0, "beta": 90.0, "gamma": 120.0}, "bulk_modulus_at_fixed_shape_and_sites_GPa": 140, "unstrained_gap_eV": 0.08}, "structures_r2SCAN": {"about": "The atoms are those nearest the guest, in Å from it, with z along the fault's normal.", "cell_ang": [[10.643, 0.0, 0.0], [0.0, 11.444, 0.0], [0.0, 0.0, 36.984]], "at_a_height_of_-1.08_ang": ["Sn 0.000 0.000 0.000", "In 0.000 0.624 2.497", "In -2.092 -0.398 -1.452", "In 2.092 -0.398 -1.452", "In 0.000 2.728 -0.154", "In 0.000 -2.996 -0.237", "N 1.865 -2.575 -1.336", "N -1.865 -2.575 -1.336", "N 0.000 2.796 2.074", "N 3.622 0.444 -0.214", "N -3.622 0.444 -0.214", "N -1.861 -0.223 3.168", "N 1.861 -0.223 3.168", "N 0.000 -3.122 1.971", "N -1.842 0.418 -3.424", "N 1.842 0.418 -3.424"], "at_the_reference": ["Sn 0.000 0.000 0.000", "In 2.039 -0.949 1.278", "In 0.000 -0.953 -2.404", "In -2.039 -0.949 1.278", "In 0.000 2.598 0.046", "In 0.000 -3.549 0.040", "N 3.616 -0.099 0.057", "N -3.616 -0.099 0.057", "N 0.000 2.945 -2.109", "N 1.849 2.948 1.131", "N -1.849 2.948 1.131", "N 1.837 -0.110 -3.194", "N -1.838 -0.110 -3.194", "N 1.850 -0.104 3.270", "N -1.850 -0.104 3.270", "N 0.000 -3.116 -2.112", "N 1.842 -3.112 1.137", "N -1.842 -3.112 1.137"]}, "run_times": ["r²SCAN relaxation of the perfect crystal, in the DFT code (4 atoms): 14 s on 8 vCPUs (AMD EPYC).", "a search of a boundary's structures on the learned potential PET-MAD (48 atoms): 53 s on 16 vCPUs (AMD EPYC).", "r²SCAN relaxation of a fault, with single points of it and of the perfect crystal, in the DFT code (48 atoms): 321 s on 16 vCPUs (AMD EPYC).", "a search of a guest's sites and forms on the learned potential PET-MAD (288 atoms): 291 s on 16 vCPUs (AMD EPYC).", "r²SCAN runs of the wide cell without a guest, in the DFT code, 2 runs (288 atoms): 31 to 540 s each on 16 vCPUs (AMD EPYC, Intel Xeon).", "r²SCAN relaxation and single point of a guest at one site, in the DFT code (288 atoms): 1,670 s on 16 vCPUs (AMD EPYC).", "r²SCAN relaxation and single point of a guest at one site, in the DFT code, 11 runs (288 atoms): 40 to 53 s each on one H100.", "HSE06 single points on r²SCAN's structures, in the DFT code (288 atoms): 190 s on one H100.", "PBEsol search for the perfect crystal's volume, in the DFT code (4 atoms): 5 s on 8 vCPUs (AMD EPYC).", "PBEsol single points on r²SCAN's structures, in the DFT code, 3 runs (288 atoms): 22 to 25 s each on one H100.", "PBEsol single points on r²SCAN's structures, in the DFT code (288 atoms): 569 s on 16 vCPUs (Intel Xeon 6975P-C)."]}